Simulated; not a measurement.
{"material": "Fd-3m Si(110) on Cmc2₁ ZrGeTe₄(010)", "family": "junctions of semiconductors and insulators", "design": {"substrate": "ZrGeTe4", "film": "Si", "fit": 1}, "method": "One abrupt interface between two stoichiometric slabs in vacuum, at 0 K, with the film strained to the substrate. Indices are on the axes of each space group's standard setting. Each crystal was relaxed beforehand in r²SCAN+rVV10 in VASP. The learned potential PET-MAD ranked its faces and endings, and with D3 chose the arrangement, and but for magnetic metals and some other magnets set the film's thinning and inner displacements and each slab's far face, which DFT holds as they are. r²SCAN+rVV10 in our DFT code (PAW, 480 eV, dipole correction) relaxed up to 6 Å on each side of the interface, and the same atoms of each slab alone, for up to three pairs of endings. The values are those of the pair with the highest work of separation less the cost of its two cuts, which is the potential's less what the bare slabs gain in DFT. Band edges are those of the unstrained bulk crystals in HSE06, plus any spin–orbit shift from r²SCAN in VASP, lined up by the atoms' potentials in each slab's middle, and followed to the interface along any field there.", "check_against_measurements": {"summary": "The valence offsets were compared with published measurements on 103 pairs, whatever face was measured, and the conduction offsets on 40, many of them derived from measured gaps. They were 0.91 and 0.93 eV off (root mean square). Half of the valence offsets were within 0.38 eV, but 19 missed by over 1 eV, and the worst by 3.9 eV. Sorted afterwards, those with a face that is said to be made neutral by a partly filled plane, or with a warning of a field, did no better than predicting no change, and those with a gap of over 6 eV were about 1.2 eV off. The work and the dipole are unchecked. About a fifth of the library was added after this comparison: most of its magnets, ordered alloys and semimetals, every crystal of over 24 atoms, and those with Pr, Nd or a noble gas.", "properties": {"valence offset": {"bar": "missed, with a mean error in a change of 0.92 eV, against a bar of 0.35 and 1.76 for predicting no change", "least_change_taken_as_resolved": "0.95 eV"}, "conduction offset": {"bar": "missed, with a mean error in a change of 0.70 eV, against a bar of 0.35 and 1.42 for predicting no change", "least_change_taken_as_resolved": "0.95 eV"}}}, "known_limit": "Our DFT code often warns that a k-mesh, which is shifted off Γ, lacks the crystal's symmetry. For 107 bulk crystals with that warning, the HSE06 gaps were within 0.1 eV of VASP's. Its effect on the slabs is untested.", "warnings": ["Spin–orbit coupling may close or invert ZrGeTe₄'s gap, which these edges don't allow for, so they may be out by a few tenths of an eV.", "Nothing tests how far the two crystals would react in time, or whether this interface could be grown. Other faces, endings or oxygen contents can give very different values."], "substrate": {"formula": "ZrGeTe4", "space_group": "Cmc2_1", "lattice_lengths_A": [3.995, 16.255, 11.091], "face": "(010)", "cells_in_the_ending": 1, "outer_planes_before_relaxing": "Te, Te at 1.3 Å, Te at 1.7 Å, Zr at 2.2 Å", "on_the_relaxed_bare_face": "each element's outermost atom lies at a depth of 0.0 Å for Te, 2.2 Å for Zr and 3.4 Å for Ge", "hse06_gap_eV": 0.64, "r2scan_rvv10_gap_without_spin_orbit_coupling_eV": 0.45, "spin_orbit_coupling_included": true, "bare_ionisation_energy_eV": 4.76, "bare_electron_affinity_eV": 4.12}, "film": {"formula": "Si", "space_group": "Fd-3m", "lattice_lengths_A": [5.431, 5.431, 5.431], "face": "(110)", "cells_in_the_ending": 1, "outer_planes_before_relaxing": "Si₂, Si₂ at 1.9 Å", "note": "The lattice lengths are the unstrained crystal's, and the bare levels the strained film's.", "hse06_gap_eV": 1.12, "r2scan_rvv10_gap_without_spin_orbit_coupling_eV": 0.72, "spin_orbit_coupling_included": false, "bare_ionisation_energy_eV": 5.71, "bare_electron_affinity_eV": 4.59}, "fit": "2 cells of Si(110) on 1 of ZrGeTe₄(010), with [1-10] along [100], in 44.3 Å² and 88 atoms; the film is strained by +4.0% and +2.1% in the plane and −1.3% along its normal", "values": {"valence_offset_eV": -0.22, "conduction_offset_eV": 0.26, "work_of_separation_J_per_m2": 0.75, "shortest_distance_across_A": 2.67, "interface_dipole_eV": 0.73, "alignment": "straddling (type I), with the lower conduction edge in ZrGeTe₄ and the higher valence edge in ZrGeTe₄"}, "standard_errors": {}, "definitions": {"valence_offset_eV": "The film's valence edge less the substrate's.", "conduction_offset_eV": "The film's conduction edge less the substrate's.", "work_of_separation_J_per_m2": "The energy to part the interface into two relaxed slabs, with the film still strained.", "shortest_distance_across_A": "The shortest distance between an atom of the substrate and one of the film.", "interface_dipole_eV": "How far joining raises the film's levels against the substrate's, from where a common vacuum level puts them."}, "search": ["the learned potential PET-MAD, with D3's dispersion, relaxed 32 placings, and has a work of separation of 0.84 J/m² for this one", "ZrGeTe₄ ends, before relaxing and in one cell of its face, in Te, Te at 1.3 Å, Te at 1.7 Å, Zr at 2.2 Å", "Si ends, before relaxing and in one cell of its face, in Si₂, Si₂ at 1.9 Å", "the far face of Si, away from the interface, is capped with hydrogen, which the count of atoms includes"], "other_endings": [], "bonding": "shortest distance across 2.67 Å (Si–Te, the film's atom first); contacts within 1.17 times their covalent radii and 0.7 Å of both atoms' shortest: Si–Te 6.8 per nm² at 2.67–2.78 Å", "structure": {"cell_A": [[3.995, 0.0, 0.0], [0.0, 11.091, 0.0], [0.0, 0.0, 60.48]], "symbols": "Te Te Te Zr Te Ge Ge Te Zr Te Te Te Te Te Te Zr Te Ge Ge Te Zr Te Te Te Te Te Te Zr Te Ge Ge Te Zr Te Te Te Si Si Si Si Si Si Si Si Si Si Si Si Si Si Si Si Si Si Si Si Si Si Si Si H H Si Si Si Si Si Si Si Si Si Si Si Si Si Si Si Si Si Si Si Si Si Si Si Si H H", "substrate_atoms": 36, "positions_from_the_learned_potential_A": [[0.01, 10.73, 6.68], [0.0, 2.08, 7.92], [1.99, 8.04, 8.28], [2.0, 0.02, 8.8], [2.0, 4.7, 9.92], [3.99, 7.69, 10.04], [2.0, 2.13, 10.72], [0.0, 10.26, 10.84], [4.0, 5.55, 11.95], [4.0, 2.52, 12.46], [2.0, 7.61, 12.8], [2.0, 5.22, 14.13], [2.0, 10.76, 14.72], [2.0, 2.07, 16.06], [0.0, 8.07, 16.39], [4.0, 0.01, 16.91], [0.0, 4.7, 18.04], [2.0, 7.66, 18.14], [0.0, 2.12, 18.84], [2.0, 10.24, 18.94], [2.0, 5.55, 20.07], [2.0, 2.52, 20.59], [4.0, 7.61, 20.92], [4.0, 5.22, 22.26], [4.0, 10.76, 22.85], [4.0, 2.07, 24.18], [2.0, 8.07, 24.52], [2.0, 11.08, 24.99], [2.0, 4.8, 26.3], [3.99, 7.72, 26.32], [2.04, 2.14, 26.79], [3.98, 10.29, 27.03], [3.99, 5.57, 28.38], [0.07, 2.43, 28.55], [1.89, 7.79, 29.17], [2.01, 4.54, 30.39], [1.5, 3.75, 52.54], [3.5, 5.05, 52.54], [3.49, 0.96, 50.69], [1.5, 2.3, 50.69], [1.49, 3.72, 48.8], [3.49, 5.07, 48.81], [3.48, 0.95, 46.91], [1.49, 2.3, 46.91], [1.49, 3.72, 45.02], [3.49, 5.07, 45.02], [3.48, 0.95, 43.12], [1.49, 2.3, 43.12], [1.49, 3.72, 41.23], [3.49, 5.07, 41.23], [3.48, 0.95, 39.33], [1.49, 2.3, 39.33], [1.49, 3.72, 37.44], [3.49, 5.07, 37.44], [3.47, 0.89, 35.52], [1.48, 2.22, 35.61], [1.53, 3.71, 33.84], [3.51, 5.0, 33.85], [3.66, 1.13, 31.62], [1.7, 2.38, 31.92], [1.5, 2.94, 53.8], [3.5, 5.86, 53.8], [1.5, 9.3, 52.54], [3.5, 10.6, 52.54], [3.49, 6.5, 50.69], [1.5, 7.84, 50.69], [1.49, 9.27, 48.8], [3.49, 10.62, 48.81], [3.48, 6.49, 46.91], [1.49, 7.84, 46.91], [1.49, 9.26, 45.02], [3.49, 10.62, 45.02], [3.48, 6.49, 43.12], [1.49, 7.84, 43.12], [1.49, 9.26, 41.23], [3.49, 10.62, 41.23], [3.48, 6.49, 39.33], [1.49, 7.84, 39.33], [1.49, 9.26, 37.44], [3.49, 10.62, 37.44], [3.5, 6.57, 35.58], [1.5, 7.92, 35.47], [1.46, 9.32, 33.47], [3.49, 10.7, 33.47], [3.25, 6.32, 31.97], [1.31, 7.62, 31.75], [1.5, 8.48, 53.8], [3.5, 0.32, 53.8]], "relaxed_positions_A": [[0.01, 10.73, 6.68], [0.0, 2.08, 7.92], [1.99, 8.04, 8.28], [2.0, 0.02, 8.8], [2.0, 4.7, 9.92], [3.99, 7.69, 10.04], [2.0, 2.13, 10.72], [0.0, 10.26, 10.84], [4.0, 5.55, 11.95], [4.0, 2.52, 12.46], [2.0, 7.61, 12.8], [2.0, 5.22, 14.13], [2.0, 10.76, 14.72], [2.0, 2.07, 16.06], [0.0, 8.07, 16.39], [4.0, 0.01, 16.91], [0.0, 4.7, 18.04], [2.0, 7.66, 18.14], [0.0, 2.12, 18.84], [2.0, 10.24, 18.94], [2.0, 5.55, 20.07], [2.0, 2.52, 20.59], [4.0, 7.61, 20.92], [4.0, 5.22, 22.26], [4.0, 10.76, 22.85], [4.0, 2.07, 24.18], [2.0, 8.07, 24.52], [2.0, 11.1, 25.01], [2.02, 4.84, 26.33], [3.99, 7.75, 26.33], [2.05, 2.18, 26.82], [3.99, 10.33, 27.05], [4.0, 5.59, 28.42], [0.08, 2.48, 28.57], [1.88, 7.81, 29.2], [2.03, 4.5, 30.44], [1.48, 3.69, 52.59], [3.48, 5.0, 52.59], [3.48, 0.9, 50.74], [1.48, 2.24, 50.74], [1.48, 3.66, 48.85], [3.48, 5.01, 48.85], [3.47, 0.89, 46.96], [1.47, 2.24, 46.96], [1.47, 3.66, 45.07], [3.47, 5.01, 45.07], [3.47, 0.89, 43.17], [1.47, 2.24, 43.17], [1.47, 3.66, 41.27], [3.47, 5.01, 41.27], [3.47, 0.89, 39.38], [1.47, 2.24, 39.38], [1.47, 3.66, 37.48], [3.47, 5.01, 37.48], [3.46, 0.83, 35.56], [1.46, 2.16, 35.65], [1.52, 3.6, 33.81], [3.5, 4.92, 33.88], [3.63, 0.89, 31.51], [1.68, 2.19, 31.94], [1.49, 2.88, 53.85], [3.48, 5.81, 53.85], [1.48, 9.24, 52.59], [3.48, 10.54, 52.59], [3.48, 6.45, 50.74], [1.48, 7.78, 50.74], [1.48, 9.21, 48.85], [3.48, 10.56, 48.85], [3.47, 6.43, 46.96], [1.47, 7.79, 46.96], [1.47, 9.21, 45.07], [3.47, 10.56, 45.07], [3.47, 6.43, 43.17], [1.47, 7.79, 43.17], [1.47, 9.21, 41.27], [3.47, 10.56, 41.27], [3.47, 6.43, 39.38], [1.47, 7.79, 39.38], [1.47, 9.21, 37.48], [3.47, 10.56, 37.48], [3.49, 6.49, 35.61], [1.48, 7.85, 35.51], [1.42, 9.29, 33.55], [3.44, 10.67, 33.53], [3.24, 6.3, 32.03], [1.31, 7.62, 31.8], [1.49, 8.43, 53.85], [3.48, 0.26, 53.85]], "largest_force_eV_per_A": 0.063}, "run_times": ["structure search with the learned potential PET-MAD and D3 (88 atoms): 204 s on 16 vCPUs (AMD EPYC).", "r²SCAN+rVV10 potentials and edges of a bulk crystal in our DFT code, 2 runs (2 to 12 atoms): 5 to 12 s each on 16 vCPUs (AMD EPYC, Intel Xeon).", "HSE06 band edges of a bulk crystal in our DFT code, 2 runs (2 to 12 atoms): 6 to 29 s each on 16 vCPUs (AMD EPYC, Intel Xeon).", "r²SCAN+rVV10 relaxation of a slab in our DFT code, 3 runs (36 to 88 atoms): 54 to 205 s each on 16 vCPUs (Intel Xeon).", "r²SCAN+rVV10 single point of a slab in our DFT code, 3 runs (36 to 88 atoms): 19 to 53 s each on 16 vCPUs (AMD EPYC, Intel Xeon)."]}